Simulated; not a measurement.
{"formula": "La3Sn4Bi", "space_group": "I4/mcm", "property": "Bader charges", "method": {"name": "r²SCAN, with Bader's analysis of the density", "program": "our DFT code", "known_error": "In our tests on over 100 crystals, our DFT code's and VASP's mean charges of an element differed by 0.01 e in the median, and by about 0.3 e at most, in perchlorates, where our DFT code's match a calculation with all the electrons."}, "notes": ["A Bader charge is not an oxidation state: in a salt it's usually smaller, and in an alloy it also counts how the atoms share the space.", "Our own script averages the atoms' charges, and gives any maximum of the density on a bond between two like atoms of a non-metal or metalloid to those atoms.", "Electrons between the atoms, as in an electride, count as an atom's unless the density has a maximum there.", "The values leave out spin–orbit coupling."], "structure": {"cell": {"a": 8.779, "c": 12.663}, "sites": [["La", "4a", 0, 0, 0.25], ["La", "8h", 0.1614, 0.6614, 0], ["Sn", "16l", 0.1381, 0.6381, 0.3191], ["Bi", "4c", 0, 0, 0]], "relaxed_in": "r²SCAN", "starting_structure": "a guess, made by putting other elements into another crystal's structure, and relaxing or resizing it with learned potentials"}, "values": {"mean_charges_e": {"La": 1.42, "Sn": -0.72, "Bi": -1.37}, "mean_basin_volumes_Å3": {"La": 24.8, "Sn": 32.7, "Bi": 38.8}}, "ground_state": {"method": "r²SCAN", "program": "our DFT code", "energy_above_hull_meV_per_atom": 27, "magnetic_order": "none"}, "run_times": {"this_property": ["Our DFT code, r²SCAN single point with Bader charges (16 atoms, 200 k-points): 17 s on 16 vCPUs (AMD EPYC)."]}}